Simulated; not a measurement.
{"property": "cleavage with guests", "host": "GaN", "host_structure": "wurtzite", "plane": "(1 0 -1 0)", "guest": "Sb on N sites", "coverage": "1.51 per nm², which is 1 in 4 of the plane's own cells", "series": ["The cleavage of wurtzite GaN on (1 0 -1 0), with guests on N sites, 1 in 4 cells", "The cleavage of wurtzite GaN on (1 0 -1 0), with Sb on N sites"], "definition": "The guests lie in an ordered sheet at the cut. The work of separation is the energy to part the crystal at a cut, per unit area, and so is the sum of the two new faces' energies. The rigid one moves the two sides apart with no atom relaxed, and the traction is its slope with the opening. The relaxed work's change for each guest is the guest's energy on the new face less that in the crystal, which is the segregation energy in Rice and Wang's theory of embrittlement. A negative one weakens the crystal. The number of guests is fixed, as in a fast fracture, and every cell is neutral. The relaxed work takes them from their lowest form in the crystal to their lowest on a face, and the rigid one parts the crystal as it has relaxed around them. The rigid values are those of one cut. The cut one layer further along, or one that leaves the guests on the other half, can be weaker. Other defects of the same atoms in the crystal, such as an interstitial guest beside a vacancy, weren't searched, and may be lower. The z axis is the plane's normal, so a slab's upper face is (1 0 -1 0).", "method": "r²SCAN in VASP 6.6.1 (a patched build), on 64 sites that are 11.0 Å thick, in a cell of 8.22 × 8.22 Å at 78°, with about 12.5 Å of vacuum once they're apart. The learned potential PET-MAD ranked the plane's cuts, of which r²SCAN's lowest was taken, and searched the clean faces for a reconstruction in this cell. It then relaxed the guest from the faces' outermost N sites, and from each sort of N site in the crystal, in 54 relaxations. r²SCAN relaxed the lowest forms, and every value and structure here is DFT's. In the crystal the plane's lattice and the cell's lean were held, and its height relaxed on the coarser mesh, so the traction at no opening isn't quite zero. The guest was given no moment of its own in its relaxations. Proposed forms in which a layer peels off were left out, since in a metastable crystal they begin another phase. So were clean faces on which the search's heat or hard shakes had put an atom on another element's site, or sunk one metal below another, which takes diffusion. The slab's middle, with 16 of its atoms, was held as in the crystal. The rest was relaxed on 8 k-points, and the energy is on 15 k-points, with Gaussian smearing of 0.1 eV and, where its faces differ, a dipole correction. A relaxation had that only if the slab has a gap and its two vacuum levels differ by over 1 eV. The closed cell has the same points in the plane, and its cut was opened by lengthening its third vector, with fewer points along that as it opens. All values are from plane waves to 600 eV and the PAW datasets Ga_h, N_GW_new and Sb_d_GW. Stresses were corrected for the basis's Pulay stress. Moments, parallel on each face, were tried on the atoms that lose bonds, in the rigid cut and in any low slab with a gap under 0.6 eV. A magnetic state is given if it's over 4 meV lower, so where moments are just setting in, a traction can be too high by a few per cent of the peak. PBEsol and r²SCAN+rVV10 repeated the key energies, and the traction at r²SCAN's peak, as single points on its structures, strained to their own lattices, but for r²SCAN+rVV10, which is on r²SCAN's. HSE06 repeated the relaxed work on the unstrained structures and 4 k-points, with r²SCAN's change to the finer mesh added. The other functionals had the starting moments of r²SCAN's magnetic states, and tried no others. Bader's charges are from critic2. Neighbours are listed out to 2.38 Å, or to 1.22 times the nearest one's distance if that is more, and gaps are those on the k-mesh. There is no spin–orbit coupling, zero-point motion or temperature.", "known_errors": "Values of this sort haven't been checked against measurements. In a few tests, a finer k-mesh, a thicker slab or single points in a second code, our DFT code, moved a guest's change in the relaxed work by about 0.01 eV, or under 1% of its cell's work. A harder search of 9 random cases moved none by over 0.01 eV. Those forms are included, but a face, or a guest on a site, may have a lower one too. The changes in the rigid work and the traction depend far more on the guest's form, and on how it lies to the cut: with N in AlN, two equally low forms give the first as 0.0 and −1.0 eV. ", "change_in_the_relaxed_work_eV_per_guest": {"r2SCAN": -5.43, "PBEsol": -4.93, "r2SCAN+rVV10": -5.37, "HSE06": -5.36}, "agreement_on_that_change": "The methods agree on the sign. They span 0.5 eV, or 9% of their mean size.", "change_in_the_relaxed_work_percent": {"r2SCAN": -35.4, "PBEsol": -33.7, "r2SCAN+rVV10": -31.5, "HSE06": -36.2}, "change_in_the_rigid_work_eV_per_guest": {"r2SCAN": -2.72, "PBEsol": -2.55, "r2SCAN+rVV10": -2.72}, "change_in_the_peak_traction_percent": {"r2SCAN": -10.4, "PBEsol": -9.7, "r2SCAN+rVV10": -9.7}, "agreement_on_the_traction's_change": "The methods agree on the sign. They span 0.7 percentage points, or 7% of their mean size.", "relaxed_work_of_separation_J_per_m2": {"with_guests": {"r2SCAN": 2.4, "PBEsol": 2.35, "r2SCAN+rVV10": 2.83, "HSE06": 2.29}, "clean": {"r2SCAN": 3.71, "PBEsol": 3.55, "r2SCAN+rVV10": 4.13, "HSE06": 3.58}}, "peak_traction_GPa": {"with_guests": {"r2SCAN": 33.5, "PBEsol": 32.6, "r2SCAN+rVV10": 34.8}, "clean": {"r2SCAN": 37.4, "PBEsol": 36.0, "r2SCAN+rVV10": 38.6}}, "cut": {"bonds_broken_in_the_cell": "8 Ga–N of 1.95 Å", "outermost_atoms": "4 Ga + 4 N on both faces", "gap_between_its_atomic_planes_ang": 1.84}, "perfect_crystal_r2SCAN": {"space_group": "P6_3mc (186)", "conventional_cell_to_which_the_indices_refer": {"a_ang": 3.187, "c_ang": 5.192, "gamma": 120.0}, "gap_eV": 2.31, "atoms": [{"element": "Ga", "neighbours_ang": "4 N at 1.950", "bader_charge_e": 1.63}, {"element": "N", "neighbours_ang": "4 Ga at 1.950", "bader_charge_e": -1.63}]}, "guest_in_the_crystal_r2SCAN": {"distance_from_the_cut's_middle_ang": 0.92, "neighbours_ang": "4 Ga at 2.380", "bader_charge_e": -0.68, "expansion_along_the_normal_ang": 0.2, "gap_eV": 1.42, "starts_on_the_coarser_mesh": [{"start": "one of the search's", "ended": "as the one given"}, {"start": "a shake of the best", "energy_eV": 0.0}], "structure": {"cell_ang": [[6.375, -5.192, 0.0], [6.375, 5.192, 0.0], [0.0, 0.0, 11.246]], "atoms_ang": ["Ga 0.000 -0.146 1.335", "N 0.000 -2.070 1.016", "Ga 1.636 -2.628 1.908", "N 1.625 -4.561 1.900", "Ga 1.626 -0.006 3.830", "N 1.601 -1.963 3.756", "Ga 3.195 -2.605 4.682", "N 3.143 -4.555 4.689", "Ga 3.242 -0.014 6.498", "N 3.199 -1.965 6.529", "Ga 4.774 -2.594 7.505", "N 4.706 -4.562 7.410", "Ga 4.813 0.113 9.332", "N 4.733 -1.827 9.315", "Ga 6.375 -2.145 10.316", "Ga 3.176 -0.016 0.943", "N 3.199 -1.977 0.927", "Ga 4.798 -2.591 1.889", "N 4.729 -4.561 2.008", "Ga 4.790 -0.013 3.735", "N 4.786 -1.969 3.750", "Ga 6.375 -2.608 4.697", "N 6.375 -4.567 4.721", "Ga 6.375 -0.020 6.523", "N 6.375 -1.983 6.556", "Ga 7.975 -2.594 7.505", "N 8.043 -4.562 7.410", "Ga 7.937 0.113 9.332", "N 8.017 -1.827 9.315", "Ga 9.509 -2.619 10.311", "N 9.641 -4.558 10.331", "Ga 6.375 0.105 0.984", "N 6.375 -1.830 1.005", "Ga 7.952 -2.591 1.889", "N 8.021 -4.561 2.008", "Ga 7.960 -0.013 3.735", "N 7.963 -1.969 3.750", "Ga 9.555 -2.605 4.682", "N 9.606 -4.555 4.689", "Ga 9.507 -0.014 6.498", "N 9.551 -1.965 6.529", "Ga 11.150 -2.618 7.437", "N 11.179 -4.555 7.456", "Ga 10.843 -0.155 9.178", "N 11.093 -2.074 9.310", "Ga 12.750 -2.528 10.310", "N 12.750 -4.514 10.332", "Ga 9.574 -0.016 0.943", "N 9.551 -1.977 0.927", "Ga 11.113 -2.628 1.908", "N 11.125 -4.561 1.900", "Ga 11.123 -0.006 3.830", "N 11.148 -1.963 3.756", "Ga 12.750 -2.602 4.677", "N 12.750 -4.564 4.675", "Ga 12.750 0.001 6.578", "N 12.750 -1.956 6.536", "Ga 14.349 -2.618 7.437", "N 14.320 -4.555 7.456", "Ga 14.656 -0.155 9.178", "N 14.406 -2.074 9.310", "Ga 15.990 -2.619 10.311", "N 15.858 -4.558 10.331", "Sb 6.375 -4.528 10.341"]}}, "guest_on_a_face_r2SCAN": {"face": "upper", "height_over_the_host's_outermost_atom_ang": 1.28, "neighbours_ang": "1 Ga at 2.503, 2 Ga at 2.657", "bader_charge_e": -0.37, "slab_gap_eV": 0.92, "ionisation_energy_of_the_highest_filled_level_which_may_be_a_surface_state_eV": {"upper_face": 4.94, "lower_face": 4.76}, "starts_on_the_coarser_mesh": [{"start": "one of the search's", "ended": "as the one given"}, {"start": "a shake of the best", "energy_eV": 0.0}], "structure": {"cell_ang": [[6.375, -5.192, 0.0], [6.375, 5.192, 0.0], [0.0, 0.0, 21.7]], "atoms_ang": ["Ga 0.000 -0.174 6.522", "N 0.000 -1.970 6.282", "Ga 1.594 -2.590 7.079", "N 1.594 -4.541 7.155", "Ga 1.595 -0.028 9.054", "N 1.594 -1.972 9.021", "Ga 3.187 -2.597 9.930", "N 3.187 -4.552 9.930", "Ga 3.187 -0.001 11.771", "N 3.187 -1.956 11.771", "Ga 4.793 -2.613 12.663", "N 4.795 -4.564 12.718", "Ga 4.805 0.032 14.576", "N 4.795 -1.925 14.532", "Ga 6.375 -2.579 15.408", "Ga 3.188 -0.173 6.523", "N 3.187 -1.969 6.282", "Ga 4.781 -2.590 7.078", "N 4.782 -4.541 7.153", "Ga 4.784 -0.029 9.058", "N 4.781 -1.973 9.021", "Ga 6.375 -2.597 9.930", "N 6.375 -4.552 9.930", "Ga 6.375 -0.001 11.771", "N 6.375 -1.956 11.771", "Ga 7.956 -2.613 12.663", "N 7.954 -4.564 12.718", "Ga 7.945 0.032 14.576", "N 7.954 -1.925 14.532", "Ga 9.551 -2.745 15.166", "N 9.626 -4.536 15.394", "Ga 6.375 -0.173 6.525", "N 6.375 -1.968 6.282", "Ga 7.968 -2.590 7.078", "N 7.968 -4.541 7.153", "Ga 7.966 -0.029 9.058", "N 7.968 -1.973 9.021", "Ga 9.562 -2.597 9.930", "N 9.562 -4.552 9.930", "Ga 9.562 -0.001 11.771", "N 9.562 -1.956 11.771", "Ga 11.155 -2.617 12.636", "N 11.159 -4.560 12.653", "Ga 11.100 0.008 14.654", "N 11.149 -1.942 14.517", "Ga 12.750 -2.743 15.182", "N 12.750 -4.548 15.405", "Ga 9.562 -0.173 6.523", "N 9.562 -1.969 6.282", "Ga 11.156 -2.590 7.079", "N 11.155 -4.541 7.155", "Ga 11.155 -0.028 9.054", "N 11.156 -1.972 9.021", "Ga 12.750 -2.597 9.930", "N 12.750 -4.552 9.930", "Ga 12.750 -0.001 11.771", "N 12.750 -1.956 11.771", "Ga 14.345 -2.617 12.636", "N 14.340 -4.560 12.653", "Ga 14.399 0.008 14.654", "N 14.350 -1.942 14.517", "Ga 15.948 -2.745 15.166", "N 15.873 -4.536 15.394", "Sb 6.375 -4.731 16.687"]}}, "clean_slab_r2SCAN": {"slab_gap_eV": 1.92, "ionisation_energy_of_the_highest_filled_level_which_may_be_a_surface_state_eV": 5.81, "largest_move_from_the_crystal's_sites_ang": 0.32}, "rigid_opening_with_guests_r2SCAN": {"columns": ["opening_ang", "energy_J_per_m2", "traction_GPa", "gap_eV"], "rows": ["0 | 0.0 | 0.16 | 1.42", "0.25 | 0.448 | 29.4 | 1.09", "0.45 | 1.088 | 33.5 | 0.83", "0.65 | 1.743 | 31.2 | 0.59", "0.9 | 2.447 | 24.8 | 0.34", "1.4 | 3.345 | 12.3 | 0.0", "2.2 | 3.886 | 3.44 | 0.0", "apart | 4.12 | – | 0.0"]}, "rigid_opening_clean_r2SCAN": {"columns": ["opening_ang", "energy_J_per_m2", "traction_GPa", "gap_eV"], "rows": ["0 | 0.0 | 0.19 | 2.31", "0.25 | 0.491 | 32.5 | 2.12", "0.45 | 1.204 | 37.4 | 1.92", "0.65 | 1.931 | 35.0 | 1.71", "0.9 | 2.73 | 28.5 | 1.45", "1.4 | 3.792 | 15.0 | 1.02", "2.2 | 4.479 | 4.8 | 0.72", "apart | 4.778 | – | 0.74"]}, "run_times": ["r²SCAN relaxation of the crystal, in VASP (4 atoms): 266 s on 16 vCPUs (AMD EPYC).", "a search of cuts and their faces on the learned potential PET-MAD (16 atoms): 116 s on 16 vCPUs (AMD EPYC).", "r²SCAN relaxation of a slab, in VASP (16 atoms): 957 s on 16 vCPUs (AMD EPYC).", "r²SCAN relaxation of a slab, from a shake, in VASP (16 atoms): 682 s on 16 vCPUs (AMD EPYC).", "a search of faces in a wider cell on the learned potential PET-MAD (64 atoms): 796 s on 16 vCPUs (AMD EPYC).", "r²SCAN relaxation of a slab, in VASP, 3 runs (64 atoms): 1,325 to 6,230 s each on 32 vCPUs (AMD EPYC).", "r²SCAN relaxation of a slab, from a shake, in VASP, 2 runs (64 atoms): 5,684 to 6,792 s each on 32 vCPUs (AMD EPYC).", "a search of a guest's sites on the learned potential PET-MAD (64 atoms): 385 s on 16 vCPUs (AMD EPYC).", "r²SCAN single point of the closed cell, in VASP, 5 runs (64 atoms): 371 to 1,416 s each on 32 vCPUs (AMD EPYC, Intel Xeon).", "r²SCAN single point of a slab, in VASP, 6 runs (64 atoms): 1,349 to 6,300 s each on 32 vCPUs (AMD EPYC, Intel Xeon).", "r²SCAN single point of a partly opened cut, in VASP, 12 runs (64 atoms): 931 to 3,365 s each on 32 vCPUs (AMD EPYC, Intel Xeon).", "PBEsol relaxation of the crystal, in VASP (4 atoms): 34 s on 16 vCPUs (AMD EPYC).", "PBEsol single point of the closed cell, in VASP, 2 runs (64 atoms): 658 to 810 s each on 32 vCPUs (AMD EPYC).", "PBEsol single point of a slab, in VASP, 4 runs (64 atoms): 1,039 to 1,414 s each on 32 vCPUs (AMD EPYC).", "PBEsol single point of a partly opened cut, in VASP, 2 runs (64 atoms): 614 to 904 s each on 32 vCPUs (AMD EPYC).", "r²SCAN+rVV10 single point of the closed cell, in VASP, 2 runs (64 atoms): 1,183 to 1,292 s each on 32 vCPUs (AMD EPYC, Intel Xeon).", "r²SCAN+rVV10 single point of a slab, in VASP, 4 runs (64 atoms): 1,398 to 4,138 s each on 32 vCPUs (AMD EPYC).", "r²SCAN+rVV10 single point of a partly opened cut, in VASP, 2 runs (64 atoms): 1,674 to 2,167 s each on 32 vCPUs (AMD EPYC, Intel Xeon).", "HSE06 single point of the closed cell, in VASP, 2 runs (64 atoms): 3,722 to 17,497 s each on 32 vCPUs (AMD EPYC, Intel Xeon).", "HSE06 single point of a slab, in VASP, 2 runs (64 atoms): 10,898 to 25,953 s each on 32 vCPUs (AMD EPYC).", "r²SCAN relaxation of the crystal with its guest, in VASP, 2 runs (64 atoms): 2,162 to 4,451 s each on 32 vCPUs (AMD EPYC, Intel Xeon).", "r²SCAN relaxation of the crystal with its guest, from a shake, in VASP (64 atoms): 6,199 s on 32 vCPUs (AMD EPYC)."]}